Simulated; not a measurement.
{"material": "R-3c GaBO₃(10-14) on I4/mmm Sr₄P₂O(001)", "family": "junctions of semiconductors and insulators", "design": {"substrate": "Sr4P2O", "film": "GaBO3", "fit": 1}, "method": "One abrupt interface between two stoichiometric slabs in vacuum, at 0 K, with the film strained to the substrate. Indices are on the axes of each space group's standard setting. Each crystal was relaxed beforehand in r²SCAN+rVV10 in VASP. The learned potential PET-MAD ranked its faces and endings, and with D3 chose the arrangement, and but for magnetic metals and some other magnets set the film's thinning and inner displacements and each slab's far face, which DFT holds as they are. r²SCAN+rVV10 in our DFT code (PAW, 480 eV, dipole correction) relaxed up to 6 Å on each side of the interface, and the same atoms of each slab alone, for up to three pairs of endings. The values are those of the pair with the highest work of separation less the cost of its two cuts, which is the potential's less what the bare slabs gain in DFT. Band edges are those of the unstrained bulk crystals in HSE06, plus any spin–orbit shift from r²SCAN in VASP, lined up by the atoms' potentials in each slab's middle, and followed to the interface along any field there.", "check_against_measurements": {"summary": "The valence offsets were compared with published measurements on 103 pairs, whatever face was measured, and the conduction offsets on 40, many of them derived from measured gaps. They were 0.91 and 0.93 eV off (root mean square). Half of the valence offsets were within 0.38 eV, but 19 missed by over 1 eV, and the worst by 3.9 eV. Sorted afterwards, those with a face that is said to be made neutral by a partly filled plane, or with a warning of a field, did no better than predicting no change, and those with a gap of over 6 eV were about 1.2 eV off. The work and the dipole are unchecked. About a fifth of the library was added after this comparison: most of its magnets, ordered alloys and semimetals, every crystal of over 24 atoms, and those with Pr, Nd or a noble gas.", "properties": {"valence offset": {"bar": "missed, with a mean error in a change of 0.92 eV, against a bar of 0.35 and 1.76 for predicting no change", "least_change_taken_as_resolved": "0.95 eV"}, "conduction offset": {"bar": "missed, with a mean error in a change of 0.70 eV, against a bar of 0.35 and 1.42 for predicting no change", "least_change_taken_as_resolved": "0.95 eV"}}}, "known_limit": "Our DFT code often warns that a k-mesh, which is shifted off Γ, lacks the crystal's symmetry. For 107 bulk crystals with that warning, the HSE06 gaps were within 0.1 eV of VASP's. Its effect on the slabs is untested.", "warnings": ["Nothing tests how far the two crystals would react in time, or whether this interface could be grown. Other faces, endings or oxygen contents can give very different values."], "caution": "Some of these results are doubtful; see the notes after them.", "substrate": {"formula": "Sr4P2O", "space_group": "I4/mmm", "lattice_lengths_A": [4.796, 4.796, 15.947], "face": "(001)", "cells_in_the_ending": 1, "outer_planes_before_relaxing": "Sr, P at 0.6 Å, Sr₂O at 2.8 Å", "on_the_relaxed_bare_face": "each element's outermost atom lies at a depth of 0.0 Å for Sr, 0.6 Å for P and 2.6 Å for O", "hse06_gap_eV": 1.91, "r2scan_rvv10_gap_without_spin_orbit_coupling_eV": 1.52, "spin_orbit_coupling_included": true, "bare_ionisation_energy_eV": 3.77, "bare_electron_affinity_eV": 1.86}, "film": {"formula": "GaBO3", "space_group": "R-3c", "lattice_lengths_A": [4.572, 4.572, 14.143], "face": "(10-14)", "cells_in_the_ending": 1, "outer_planes_before_relaxing": "O₂, Ga₂B₂O₂ at 0.8 Å, O₂ at 1.6 Å, O₂ at 2.6 Å", "on_the_relaxed_bare_face": "each element's outermost atom lies at a depth of 0.0 Å for O, 0.6 Å for B and 0.8 Å for Ga", "note": "The lattice lengths are the unstrained crystal's, and the bare levels the strained film's.", "hse06_gap_eV": 6.31, "r2scan_rvv10_gap_without_spin_orbit_coupling_eV": 5.06, "spin_orbit_coupling_included": true, "bare_ionisation_energy_eV": 9.28, "bare_electron_affinity_eV": 2.98}, "fit": "2 cells of GaBO₃(10-14) on 3 of Sr₄P₂O(001), with [1-210] along [010], in 69.0 Å² and 203 atoms; the film is strained by +4.9% and +1.6% in the plane and −2.0% along its normal", "values": {"valence_offset_eV": -5.09, "conduction_offset_eV": -0.69, "work_of_separation_J_per_m2": 1.02, "shortest_distance_across_A": 2.28, "interface_dipole_eV": 0.42, "alignment": "staggered (type II), with the lower conduction edge in GaBO₃ and the higher valence edge in Sr₄P₂O"}, "standard_errors": {}, "definitions": {"valence_offset_eV": "The film's valence edge less the substrate's.", "conduction_offset_eV": "The film's conduction edge less the substrate's.", "work_of_separation_J_per_m2": "The energy to part the interface into two relaxed slabs, with the film still strained.", "shortest_distance_across_A": "The shortest distance between an atom of the substrate and one of the film.", "interface_dipole_eV": "How far joining raises the film's levels against the substrate's, from where a common vacuum level puts them."}, "search": ["the learned potential PET-MAD, with D3's dispersion, relaxed 32 placings, and has a work of separation of 1.36 J/m² for this one", "Sr₄P₂O ends, before relaxing and in one cell of its face, in Sr, P at 0.6 Å, Sr₂O at 2.8 Å", "GaBO₃ ends, before relaxing and in one cell of its face, in O₂, Ga₂B₂O₂ at 0.8 Å, O₂ at 1.6 Å, O₂ at 2.6 Å"], "other_endings": [], "bonding": "shortest distance across 2.28 Å (Ga–P, the film's atom first); contacts within 1.17 times their covalent radii and 0.7 Å of both atoms' shortest: Ga–P 1.4 per nm² at 2.28 Å, O–Sr 7.2 per nm² at 2.44–2.64 Å, B–Sr 2.9 per nm² at 2.91–2.98 Å", "structure": {"cell_A": [[4.796, 0.0, 0.0], [0.0, 14.388, 0.0], [0.0, 0.0, 56.0]], "symbols": "Sr P Sr Sr O P Sr Sr P Sr Sr O P Sr Sr P Sr Sr O P Sr Sr P Sr Sr O P Sr Sr P Sr Sr O P Sr Sr P Sr Sr O P Sr Sr P Sr Sr O P Sr Sr P Sr Sr O P Sr Sr P Sr Sr O P Sr O O Ga Ga B B O O O O O O Ga Ga B B O O O O O O Ga Ga B B O O O O O O Ga Ga B B O O O O O O Ga Ga B B O O O O O O Ga Ga B B O O O O O O Ga Ga B B O O O O O O Ga Ga B B O O O O O O Ga Ga B B O O O O O O Ga Ga B B O O O O O O Ga Ga B B O O O O O O Ga Ga B B O O O O O O Ga Ga B B O O O O O O Ga Ga B B O O O O", "substrate_atoms": 63, "positions_from_the_learned_potential_A": [[0.0, 0.01, 7.3], [2.39, 2.39, 7.87], [2.4, 14.39, 10.01], [4.79, 2.4, 10.01], [4.8, 14.39, 9.89], [2.4, 2.4, 12.22], [0.0, 0.0, 12.86], [2.4, 2.4, 15.25], [4.8, 4.8, 15.88], [0.0, 2.4, 18.04], [2.4, 0.0, 18.04], [2.4, 2.4, 18.04], [0.0, 0.0, 20.19], [2.4, 2.4, 20.83], [0.0, 0.0, 23.22], [2.4, 2.4, 23.86], [2.35, 14.37, 26.04], [4.77, 2.33, 26.05], [4.75, 14.37, 25.66], [2.31, 2.38, 28.16], [4.65, 4.35, 29.0], [0.0, 4.81, 7.3], [2.39, 7.19, 7.87], [2.4, 4.8, 10.01], [4.79, 7.19, 10.01], [4.8, 4.79, 9.89], [2.4, 7.19, 12.22], [0.0, 4.8, 12.86], [2.4, 7.19, 15.25], [4.8, 9.59, 15.88], [0.0, 7.19, 18.04], [2.4, 4.8, 18.04], [2.4, 7.19, 18.04], [0.0, 4.8, 20.19], [2.4, 7.19, 20.83], [0.0, 4.8, 23.22], [2.4, 7.19, 23.86], [2.37, 4.74, 26.02], [4.79, 7.22, 26.14], [4.76, 4.79, 25.94], [2.38, 7.28, 28.2], [0.22, 10.03, 29.28], [0.0, 9.6, 7.3], [2.39, 11.98, 7.87], [2.4, 9.59, 10.01], [4.79, 11.99, 10.01], [4.8, 9.59, 9.89], [2.4, 11.99, 12.22], [0.0, 9.59, 12.86], [2.4, 11.99, 15.25], [4.8, 14.39, 15.88], [0.0, 11.99, 18.04], [2.4, 9.59, 18.04], [2.4, 11.99, 18.04], [0.0, 9.59, 20.19], [2.4, 11.99, 20.83], [0.0, 9.59, 23.22], [2.4, 11.99, 23.86], [2.42, 9.67, 26.02], [4.78, 12.01, 26.05], [0.02, 9.59, 25.74], [2.42, 11.98, 28.09], [4.03, 14.28, 29.39], [3.02, 13.78, 48.7], [4.72, 2.99, 48.7], [1.37, 11.03, 47.84], [1.57, 0.24, 47.84], [3.95, 2.09, 48.04], [3.78, 12.89, 48.04], [2.53, 2.08, 48.09], [0.41, 12.87, 48.09], [4.62, 1.13, 47.22], [3.12, 11.92, 47.22], [0.76, 3.56, 46.06], [2.18, 14.35, 46.06], [3.89, 0.85, 45.38], [3.84, 11.64, 45.38], [1.44, 13.43, 45.32], [1.49, 2.64, 45.32], [0.06, 13.42, 45.38], [2.88, 2.63, 45.38], [2.16, 12.53, 44.56], [0.78, 1.74, 44.56], [3.18, 0.54, 43.56], [4.55, 11.34, 43.56], [1.47, 12.25, 42.77], [1.47, 1.46, 42.77], [3.83, 3.26, 42.77], [3.9, 14.04, 42.77], [2.44, 3.25, 42.77], [0.5, 14.05, 42.77], [4.55, 2.37, 41.98], [3.19, 13.16, 41.98], [0.78, 11.93, 40.97], [2.15, 1.14, 40.97], [3.87, 2.05, 40.18], [3.87, 12.84, 40.18], [1.44, 0.25, 40.19], [1.5, 11.04, 40.18], [0.04, 0.25, 40.19], [2.89, 11.05, 40.19], [2.15, 13.76, 39.4], [0.79, 2.96, 39.39], [3.18, 1.73, 38.39], [4.55, 12.53, 38.39], [1.47, 13.44, 37.6], [1.47, 2.65, 37.6], [3.83, 11.64, 37.6], [3.9, 0.85, 37.6], [2.44, 11.64, 37.61], [0.5, 0.85, 37.6], [4.55, 3.56, 36.81], [3.19, 14.35, 36.81], [0.8, 13.15, 35.81], [2.13, 2.41, 35.77], [3.83, 3.24, 35.06], [3.87, 13.99, 35.09], [1.42, 1.49, 35.03], [1.51, 12.24, 35.08], [0.04, 1.52, 34.94], [2.88, 12.23, 34.99], [2.14, 0.58, 34.28], [0.78, 11.38, 34.28], [3.14, 2.93, 33.0], [4.52, 13.77, 33.28], [1.43, 0.13, 32.6], [1.38, 3.46, 32.54], [3.87, 13.09, 32.24], [3.72, 1.89, 32.26], [2.45, 12.85, 32.35], [0.36, 1.86, 32.14], [4.62, 12.77, 31.2], [2.96, 0.96, 31.63], [3.02, 6.59, 48.7], [4.72, 10.19, 48.7], [1.37, 3.84, 47.84], [1.57, 7.44, 47.84], [3.95, 9.29, 48.04], [3.78, 5.69, 48.04], [2.53, 9.27, 48.09], [0.41, 5.68, 48.09], [4.62, 8.32, 47.22], [3.12, 4.73, 47.22], [0.76, 10.75, 46.06], [2.18, 7.16, 46.06], [3.89, 8.04, 45.38], [3.84, 4.45, 45.38], [1.44, 6.24, 45.32], [1.49, 9.84, 45.32], [0.06, 6.23, 45.38], [2.88, 9.83, 45.38], [2.16, 5.34, 44.56], [0.78, 8.94, 44.56], [3.18, 7.74, 43.56], [4.55, 4.14, 43.56], [1.47, 5.05, 42.77], [1.47, 8.65, 42.77], [3.83, 10.45, 42.77], [3.9, 6.85, 42.77], [2.44, 10.45, 42.77], [0.5, 6.85, 42.77], [4.55, 9.56, 41.98], [3.19, 5.96, 41.98], [0.78, 4.73, 40.97], [2.15, 8.34, 40.97], [3.87, 9.25, 40.18], [3.87, 5.65, 40.18], [1.44, 7.45, 40.19], [1.5, 3.85, 40.18], [0.04, 7.45, 40.19], [2.89, 3.85, 40.19], [2.15, 6.56, 39.4], [0.79, 10.16, 39.39], [3.18, 8.93, 38.39], [4.55, 5.33, 38.39], [1.47, 6.24, 37.6], [1.47, 9.84, 37.6], [3.83, 4.45, 37.6], [3.9, 8.04, 37.6], [2.44, 4.44, 37.61], [0.5, 8.05, 37.6], [4.55, 10.75, 36.81], [3.19, 7.15, 36.81], [0.75, 5.95, 35.68], [2.22, 9.55, 35.71], [3.93, 10.31, 35.03], [3.86, 6.91, 35.08], [1.61, 8.55, 34.91], [1.47, 5.07, 34.89], [0.19, 8.56, 34.82], [2.87, 5.04, 34.84], [2.37, 7.67, 34.24], [0.71, 4.15, 34.14], [3.35, 10.24, 33.07], [1.35, 6.98, 31.49], [2.82, 7.3, 30.46], [1.73, 11.12, 32.7], [0.57, 5.93, 31.28], [4.1, 9.67, 32.01], [4.05, 5.96, 30.9], [0.62, 10.04, 31.77], [1.1, 4.62, 31.21], [3.5, 8.95, 31.03]], "relaxed_positions_A": [[0.0, 0.01, 7.3], [2.39, 2.39, 7.87], [2.4, 14.39, 10.01], [4.79, 2.4, 10.01], [4.8, 14.39, 9.89], [2.4, 2.4, 12.22], [0.0, 0.0, 12.86], [2.4, 2.4, 15.25], [4.8, 4.8, 15.88], [0.0, 2.4, 18.04], [2.4, 0.0, 18.04], [2.4, 2.4, 18.04], [0.0, 0.0, 20.19], [2.4, 2.4, 20.83], [0.0, 0.0, 23.22], [2.4, 2.4, 23.86], [2.35, 14.37, 26.02], [4.77, 2.37, 25.98], [4.75, 14.38, 25.9], [2.34, 2.36, 28.14], [4.66, 4.45, 28.87], [0.0, 4.81, 7.3], [2.39, 7.19, 7.87], [2.4, 4.8, 10.01], [4.79, 7.19, 10.01], [4.8, 4.79, 9.89], [2.4, 7.19, 12.22], [0.0, 4.8, 12.86], [2.4, 7.19, 15.25], [4.8, 9.59, 15.88], [0.0, 7.19, 18.04], [2.4, 4.8, 18.04], [2.4, 7.19, 18.04], [0.0, 4.8, 20.19], [2.4, 7.19, 20.83], [0.0, 4.8, 23.22], [2.4, 7.19, 23.86], [2.36, 4.75, 26.04], [4.78, 7.2, 26.09], [4.76, 4.79, 26.13], [2.36, 7.27, 28.17], [0.15, 9.91, 28.96], [0.0, 9.6, 7.3], [2.39, 11.98, 7.87], [2.4, 9.59, 10.01], [4.79, 11.99, 10.01], [4.8, 9.59, 9.89], [2.4, 11.99, 12.22], [0.0, 9.59, 12.86], [2.4, 11.99, 15.25], [4.8, 14.39, 15.88], [0.0, 11.99, 18.04], [2.4, 9.59, 18.04], [2.4, 11.99, 18.04], [0.0, 9.59, 20.19], [2.4, 11.99, 20.83], [0.0, 9.59, 23.22], [2.4, 11.99, 23.86], [2.42, 9.65, 26.01], [4.8, 11.99, 25.98], [0.02, 9.59, 25.89], [2.46, 11.97, 28.14], [4.49, 14.39, 28.86], [3.07, 13.72, 48.54], [4.77, 2.93, 48.54], [1.43, 10.97, 47.68], [1.63, 0.18, 47.68], [4.01, 2.03, 47.88], [3.84, 12.82, 47.88], [2.59, 2.02, 47.93], [0.47, 12.81, 47.93], [4.67, 1.07, 47.06], [3.18, 11.86, 47.06], [0.82, 3.5, 45.9], [2.23, 14.29, 45.89], [3.95, 0.78, 45.21], [3.9, 11.58, 45.22], [1.5, 13.37, 45.16], [1.55, 2.58, 45.16], [0.11, 13.36, 45.22], [2.94, 2.57, 45.22], [2.22, 12.47, 44.4], [0.84, 1.68, 44.4], [3.24, 0.48, 43.39], [4.61, 11.27, 43.4], [1.53, 12.18, 42.6], [1.53, 1.4, 42.61], [3.89, 3.19, 42.61], [3.96, 13.98, 42.61], [2.5, 3.19, 42.61], [0.56, 13.99, 42.61], [4.61, 2.31, 41.82], [3.25, 13.09, 41.82], [0.84, 11.87, 40.81], [2.21, 1.08, 40.81], [3.93, 1.99, 40.02], [3.93, 12.78, 40.02], [1.5, 0.19, 40.02], [1.56, 10.98, 40.02], [0.1, 0.19, 40.03], [2.95, 10.98, 40.03], [2.21, 13.69, 39.23], [0.85, 2.9, 39.23], [3.24, 1.67, 38.22], [4.61, 12.47, 38.23], [1.53, 13.38, 37.44], [1.53, 2.59, 37.44], [3.89, 11.58, 37.44], [3.96, 0.78, 37.44], [2.5, 11.58, 37.44], [0.56, 0.79, 37.44], [4.61, 3.5, 36.65], [3.25, 14.29, 36.65], [0.85, 13.06, 35.7], [2.19, 2.31, 35.61], [3.88, 3.21, 34.84], [3.85, 13.98, 34.89], [1.45, 1.4, 34.84], [1.58, 12.19, 34.92], [0.06, 1.47, 34.82], [2.96, 12.19, 34.86], [2.15, 0.49, 34.09], [0.9, 11.31, 34.1], [3.18, 2.91, 32.92], [4.61, 13.71, 33.24], [1.44, 0.07, 32.22], [1.42, 3.43, 32.36], [4.02, 13.3, 32.05], [3.76, 1.88, 32.15], [2.68, 12.82, 32.04], [0.37, 1.86, 32.06], [4.94, 13.45, 31.06], [2.98, 0.97, 31.54], [3.07, 6.53, 48.54], [4.77, 10.13, 48.54], [1.43, 3.78, 47.68], [1.63, 7.37, 47.68], [4.01, 9.23, 47.88], [3.84, 5.63, 47.88], [2.59, 9.21, 47.93], [0.47, 5.61, 47.93], [4.67, 8.26, 47.06], [3.18, 4.66, 47.06], [0.82, 10.69, 45.9], [2.23, 7.09, 45.89], [3.95, 7.98, 45.21], [3.9, 4.38, 45.22], [1.5, 6.18, 45.16], [1.55, 9.78, 45.16], [0.11, 6.17, 45.22], [2.94, 9.77, 45.22], [2.22, 5.28, 44.4], [0.84, 8.87, 44.4], [3.24, 7.67, 43.39], [4.61, 4.08, 43.4], [1.53, 4.99, 42.6], [1.53, 8.59, 42.61], [3.89, 10.39, 42.61], [3.96, 6.79, 42.61], [2.5, 10.39, 42.61], [0.56, 6.79, 42.61], [4.61, 9.5, 41.82], [3.25, 5.9, 41.82], [0.84, 4.67, 40.81], [2.21, 8.27, 40.81], [3.93, 9.18, 40.02], [3.93, 5.59, 40.02], [1.5, 7.38, 40.02], [1.56, 3.79, 40.02], [0.1, 7.38, 40.03], [2.95, 3.79, 40.03], [2.21, 6.5, 39.23], [0.85, 10.09, 39.23], [3.24, 8.86, 38.22], [4.61, 5.27, 38.23], [1.53, 6.18, 37.44], [1.53, 9.78, 37.44], [3.89, 4.38, 37.44], [3.96, 7.98, 37.44], [2.5, 4.38, 37.44], [0.56, 7.98, 37.44], [4.61, 10.69, 36.65], [3.25, 7.09, 36.65], [0.81, 5.9, 35.57], [2.27, 9.48, 35.6], [4.01, 10.33, 34.83], [3.91, 6.86, 34.9], [1.66, 8.51, 34.78], [1.53, 5.02, 34.76], [0.24, 8.54, 34.69], [2.92, 4.99, 34.73], [2.4, 7.61, 34.12], [0.76, 4.13, 34.01], [3.44, 10.2, 32.96], [1.34, 7.03, 31.5], [2.81, 7.29, 30.4], [1.89, 11.15, 32.47], [0.57, 5.96, 31.24], [4.19, 9.73, 31.84], [4.04, 5.97, 30.92], [0.63, 10.26, 31.53], [1.14, 4.65, 31.12], [3.6, 8.96, 30.93]], "largest_force_eV_per_A": 0.051}, "notes_on_the_results": {"warnings": ["The slab of Sr₄P₂O carries a field, by which its levels are put 0.16 eV higher at the interface than in its middle. The values are less sure for that.", "The slab of GaBO₃ carries a field, by which its levels are put 0.20 eV lower at the interface than in its middle. The values are less sure for that.", "The joined cell has rearranged, moving an atom of Ga in GaBO₃ by 2.3 Å, and another search could end elsewhere."]}, "run_times": ["structure search with the learned potential PET-MAD and D3 (203 atoms): 803 s on 16 vCPUs (AMD EPYC).", "r²SCAN+rVV10 potentials and edges of a bulk crystal in our DFT code, 2 runs (7 to 10 atoms): 4 to 6 s each on 16 vCPUs (AMD EPYC).", "HSE06 band edges of a bulk crystal in our DFT code, 2 runs (7 to 10 atoms): 9 to 15 s each on 16 vCPUs (AMD EPYC, Intel Xeon).", "r²SCAN+rVV10 relaxation of a slab in our DFT code, 3 runs (63 to 203 atoms): 58 to 1,345 s each on 16 vCPUs (AMD EPYC).", "r²SCAN+rVV10 single point of a slab in our DFT code, 3 runs (63 to 203 atoms): 47 to 397 s each on 16 vCPUs (AMD EPYC, Intel Xeon)."]}